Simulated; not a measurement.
{"subject": "Diffusion of the Si vacancy along the coincidence interface of Si-terminated CoSi2(111) with N-terminated wurtzite AlN(000-1)", "series": ["Vacancies, alone or with a guest, diffusing along the coincidence interface of Si-terminated CoSi2(111) with N-terminated wurtzite AlN(000-1), in which the moving element changes", "Diffusion of the Si vacancy along interfaces of CoSi2 (fluorite), in which the liner or cap changes"], "method": "Plane-wave PAW r²SCAN, at a cutoff of 510 eV, with no spin–orbit coupling, zero-point energy, tunnelling or entropy. The periodic cell has 212 sites and one defect, 11.3 Å from its images. Its size is fixed, as are the atoms at its second interface, 12.4 Å away through the CoSi2 and 10.2 Å on the other side. The perfect crystal's cell has 96 sites, and meshes that are about as dense. The perfect crystal's lowest form was also relaxed in r²SCAN in a cell of 324 sites. That changes its lowest energy by -0.12 eV in r²SCAN, and the segregation energies count from there. PBEsol and RPBE take r²SCAN's change. The perfect crystal's barriers are still the smaller cell's. A learned potential proposed the defect's forms and the hops between them, some of several atoms at once, from 4.5 Å into the CoSi2, where heights are negative, to 1.0 Å beyond the interface. An optimiser of ours then relaxed on r²SCAN's forces the forms that might be lowest, and the forms and saddles of the lowest routes, aiming at 0.03 eV/Å, on 4 k-points and with a Gaussian smearing of 0.25 eV. Those runs had no spin. Hops in which atoms pass from site to site in a ring round the cell, or that take an antisite about half its width from the rest of the defect, were left out. Each relaxed hop was traced from end to end, in steps that move no atom by more than about 1 Å, so a short one may have no points but its ends and its top. No frequencies were calculated. Each energy is a single point on 25 k-points, with a search for lower electronic states, extrapolated from a smearing of 0.15 eV. There the program solves a few k-points and interpolates to the rest, and the search's trials take a coarser mesh. The other methods are such single points on r²SCAN's deciding structures, on 25 k-points, scaled to their own volume of CoSi2: PBEsol (480 eV, lengths × 0.9993) and RPBE (480 eV, lengths × 1.0144). Lengths, charges and moments are r²SCAN's. A route is a chain of hops that carries the defect on without end, at least partly along the named direction, and its migration barrier is its highest point over that defect's lowest form. Either element could hop into the vacancy, making antisites near it (up to three in the search's starts), so the defect is any such group that lacks one Si atom, and it travels whole. Routes that need a second vacancy are left out. The clean interface has the crystal's composition, and a strongly bound defect may mean that a real one doesn't. Each migration barrier counts from the lowest state in its own cell, so where the interface binds the mover it can have a higher one than the crystal and still carry more.", "known_errors": "In random cases without a gap, a second search, twice as hard and on another potential, changed the easiest direction's value by 0.03 eV on average (2% of the mean value), and by over 0.1 eV in 4 of 32, and the other direction's by 0.02 eV on average (1% of the mean value), and by over 0.1 eV in 3 of 32. In tests, mostly of metals' grain boundaries, a new search in a cell of about twice the area changed the easiest direction's value by 0.15 eV on average (8% of the mean value), and by over 0.1 eV in 7 of 12, and the other direction's by 0.13 eV on average (6% of the mean value), and by over 0.1 eV in 3 of 11. One ordered boundary or interface at 0 K isn't a real one, which is more disordered and has many routes. ", "lab_check": "This sort missed its lab check, of activation energies along wires' interfaces. Differences between liners or caps were off by 0.39 eV, or 128% of their measured size. Real liners and caps are often amorphous, and ours are crystals.", "clean_interface": {"method": "r²SCAN", "surface_cells_of_wire_and_partner": [9, 13], "angle_between_their_shortest_lattice_vectors_deg": 13.9, "wire_strain_percent": 0, "partner_principal_strains_percent": [0.7, 0.7], "wire_thickness_A": 12.4, "partner_thickness_A": 10.2, "wire_atoms_in_a_full_layer": 27, "wire_atoms_added_at_the_interface": 0, "wires_outer_layers": [{"atoms": 27, "spacing_from_the_partners_first_layer_A": 2.49}], "pairs_across_the_interface": {"Co-Al": {"shortest_A": 2.85, "within_2.96_A": {"pairs_per_nm2": 0.9, "mean_A": 2.85}}, "Co-N": {"shortest_A": 2.1, "within_2.36_A": {"pairs_per_nm2": 2.7, "mean_A": 2.16}}, "Si-Al": {"shortest_A": 2.71, "within_2.78_A": {"pairs_per_nm2": 5.4, "mean_A": 2.74}}, "Si-N": {"shortest_A": 1.81, "within_2.18_A": {"pairs_per_nm2": 9.1, "mean_A": 1.85}}}, "a_layer_of_the_wire": "It has 3 planes, over which its values are means. The outermost plane is 1.77 Å from the partner's first layer.", "work_of_separation_J_m2": 3.28, "work_of_adhesion_against_a_perfect_face_J_m2": 3.28, "work_of_parting_one_layer_within_the_wire_J_m2": 2.78, "found_by": "learned potentials' searches over translations and the number of the wire's formula units, with the lowest forms relaxed in r²SCAN. The orientation and termination were chosen, and the interface was kept sharp."}, "in_the_perfect_crystal": [{"defect": "the Si vacancy", "searched": {"PET-MAD": {"starts": 70, "forms": 35, "paths": 66}, "r²SCAN": {"forms": 8, "paths": 1, "further_tops_looked_at": 3}}, "forms": [{"form": "A", "emptiest_Si_site_before_it_was_emptied": {"neighbours_A": {"Co": [2.3, 2.3, 2.3, 2.3], "Si": [2.66, 2.66, 2.66, 2.66, 2.66, 2.66]}, "next_atom_beyond_those_A": 3.76, "Voronoi_volume_A3": 13.5}, "nearest_atom_to_that_site_now_A": 2.15, "over_the_lowest_form_eV": {"r²SCAN": 0.0}}, {"form": "B", "antisites": ["Co on Si, 2.3 Å from the empty site"], "element_of_the_empty_site": "Co", "emptiest_Co_site_before_it_was_emptied": {"neighbours_A": {"Si": [2.3, 2.3, 2.3, 2.3, 2.3, 2.3, 2.3, 2.3]}, "next_atom_beyond_those_A": 3.76, "Voronoi_volume_A3": 10.6}, "nearest_atom_to_that_site_now_A": 2.14, "over_the_lowest_form_eV": {"r²SCAN": 0.69}}, {"form": "C", "atoms_between_sites": ["Co"], "element_of_the_empty_site": "Co", "emptiest_Co_site_before_it_was_emptied": {"neighbours_A": {"Si": [2.3, 2.3, 2.3, 2.3, 2.3, 2.3, 2.3, 2.3]}, "next_atom_beyond_those_A": 3.76, "Voronoi_volume_A3": 10.6}, "nearest_atom_to_that_site_now_A": 2.27, "host_atoms_well_off_their_sites": 1, "over_the_lowest_form_eV": {"r²SCAN": 0.75}}, {"form": "D", "antisites": ["Co on Si, 4.4 Å from the empty site"], "element_of_the_empty_site": "Co", "emptiest_Co_site_before_it_was_emptied": {"neighbours_A": {"Si": [2.3, 2.3, 2.3, 2.3, 2.3, 2.3, 2.3, 2.3]}, "next_atom_beyond_those_A": 3.76, "Voronoi_volume_A3": 10.6}, "nearest_atom_to_that_site_now_A": 2.28, "over_the_lowest_form_eV": {"r²SCAN": 0.75}}, {"form": "E", "atoms_between_sites": ["Co"], "element_of_the_empty_site": "Co", "emptiest_Co_site_before_it_was_emptied": {"neighbours_A": {"Si": [2.3, 2.3, 2.3, 2.3, 2.3, 2.3, 2.3, 2.3]}, "next_atom_beyond_those_A": 3.76, "Voronoi_volume_A3": 10.6}, "nearest_atom_to_that_site_now_A": 2.23, "host_atoms_well_off_their_sites": 1, "over_the_lowest_form_eV": {"r²SCAN": 1.16}}, {"form": "F", "antisites": ["Co on Si, 4.6 Å from the empty site", "Si on Co, 2.3 Å from the empty site"], "element_of_the_empty_site": "Si", "emptiest_Si_site_before_it_was_emptied": {"neighbours_A": {"Co": [2.3, 2.3, 2.3, 2.3], "Si": [2.66, 2.66, 2.66, 2.66, 2.66, 2.66]}, "next_atom_beyond_those_A": 3.76, "Voronoi_volume_A3": 13.5}, "nearest_atom_to_that_site_now_A": 1.99, "over_the_lowest_form_eV": {"r²SCAN": 1.93}}, {"form": "G", "emptiest_Si_site_before_it_was_emptied": {"neighbours_A": {"Co": [2.3, 2.3, 2.3, 2.3], "Si": [2.66, 2.66, 2.66, 2.66, 2.66, 2.66]}, "next_atom_beyond_those_A": 3.76, "Voronoi_volume_A3": 13.5}, "nearest_atom_to_that_site_now_A": 2.07, "host_atoms_well_off_their_sites": 1, "over_the_lowest_form_eV": {"r²SCAN": 2.36}}, {"form": "H", "antisites": ["Co on Si, 3.8 Å from the empty site", "Si on Co, 4.4 Å from the empty site"], "element_of_the_empty_site": "Si", "emptiest_Si_site_before_it_was_emptied": {"neighbours_A": {"Co": [2.3, 2.3, 2.3, 2.3], "Si": [2.66, 2.66, 2.66, 2.66, 2.66, 2.66]}, "next_atom_beyond_those_A": 3.76, "Voronoi_volume_A3": 13.5}, "nearest_atom_to_that_site_now_A": 2.13, "over_the_lowest_form_eV": {"r²SCAN": 2.61}}], "main_hops": [{"hop": 1, "between_forms": ["A", "A"], "atoms_that_move_A": [["Si", 2.74]], "Si_at_the_top": {"neighbours_A": {"Co": [2.1, 2.1]}, "next_atom_beyond_those_A": 2.74, "Voronoi_volume_A3": 15.8, "Bader_charge_e": 0.88}, "top_over_its_two_ends_eV": {"r²SCAN": [1.91, 1.91]}, "top_over_the_lowest_form_eV": {"r²SCAN": 1.91}}], "lowest_route_in_any_direction": {"hops_in_a_repeat": 2, "repeat_A": 3.76, "highest_hop": 1, "migration_barrier_eV": {"r²SCAN": 1.91, "PBEsol": 1.73, "RPBE": 1.64}}}], "at_the_interface": [{"defect": "the Si vacancy", "searched": {"PET-MAD": {"starts": 811, "forms": 343, "paths": 544}, "r²SCAN": {"forms": 22, "paths": 16, "further_tops_looked_at": 28}}, "forms": [{"form": "A", "emptiest_Si_site_before_it_was_emptied": {"height_A": -0.97, "neighbours_A": {"N": [1.88], "Co": [2.24, 2.33, 2.37], "Si": [2.35, 2.5]}, "next_atom_beyond_those_A": 2.7, "Voronoi_volume_A3": 12.2}, "nearest_atom_to_that_site_now_A": 1.39, "host_atoms_well_off_their_sites": 2, "over_the_lowest_form_eV": {"r²SCAN": 0.0}}, {"form": "B", "emptiest_Si_site_before_it_was_emptied": {"height_A": -0.78, "neighbours_A": {"N": [1.84]}, "next_atom_beyond_those_A": 2.23, "Voronoi_volume_A3": 12.0}, "nearest_atom_to_that_site_now_A": 1.51, "host_atoms_well_off_their_sites": 1, "over_the_lowest_form_eV": {"r²SCAN": 0.07}}, {"form": "C", "emptiest_Si_site_before_it_was_emptied": {"height_A": -0.81, "neighbours_A": {"N": [1.82]}, "next_atom_beyond_those_A": 2.25, "Voronoi_volume_A3": 12.4}, "nearest_atom_to_that_site_now_A": 1.44, "host_atoms_well_off_their_sites": 4, "over_the_lowest_form_eV": {"r²SCAN": 0.2}}, {"form": "D", "emptiest_Si_site_before_it_was_emptied": {"height_A": -0.78, "neighbours_A": {"N": [1.84]}, "next_atom_beyond_those_A": 2.23, "Voronoi_volume_A3": 12.0}, "nearest_atom_to_that_site_now_A": 1.62, "host_atoms_well_off_their_sites": 1, "over_the_lowest_form_eV": {"r²SCAN": 0.4}}, {"form": "E", "antisites": ["Co on Si, 4.6 Å from the empty site", "Si on Co, 2.3 Å from the empty site"], "atoms_between_sites": ["Co"], "element_of_the_empty_site": "Si", "emptiest_Si_site_before_it_was_emptied": {"height_A": -0.78, "neighbours_A": {"N": [1.84]}, "next_atom_beyond_those_A": 2.23, "Voronoi_volume_A3": 12.0}, "nearest_atom_to_that_site_now_A": 1.43, "host_atoms_well_off_their_sites": 1, "over_the_lowest_form_eV": {"r²SCAN": 0.52}}, {"form": "F", "emptiest_Si_site_before_it_was_emptied": {"height_A": -0.78, "neighbours_A": {"N": [1.84]}, "next_atom_beyond_those_A": 2.23, "Voronoi_volume_A3": 12.0}, "nearest_atom_to_that_site_now_A": 1.58, "host_atoms_well_off_their_sites": 3, "over_the_lowest_form_eV": {"r²SCAN": 0.59}}, {"form": "G", "atoms_between_sites": ["Co", "Co", "Si", "Si"], "element_of_the_empty_site": "Co", "emptiest_Co_site_before_it_was_emptied": {"height_A": -1.86, "neighbours_A": {"Si": [2.23, 2.23, 2.25, 2.33, 2.35, 2.42, 2.58]}, "next_atom_beyond_those_A": 3.04, "Voronoi_volume_A3": 12.7}, "nearest_atom_to_that_site_now_A": 1.28, "host_atoms_well_off_their_sites": 4, "over_the_lowest_form_eV": {"r²SCAN": 0.67}}, {"form": "H", "emptiest_Si_site_before_it_was_emptied": {"height_A": -2.41, "neighbours_A": {"Co": [2.24, 2.29, 2.35, 2.6], "Si": [2.36, 2.5, 2.56, 2.6]}, "next_atom_beyond_those_A": 2.85, "Voronoi_volume_A3": 13.3}, "nearest_atom_to_that_site_now_A": 1.58, "host_atoms_well_off_their_sites": 1, "over_the_lowest_form_eV": {"r²SCAN": 0.73}}, {"form": "I", "emptiest_Si_site_before_it_was_emptied": {"height_A": -0.96, "neighbours_A": {"N": [1.88], "Co": [2.25, 2.3], "Si": [2.42]}, "next_atom_beyond_those_A": 2.6, "Voronoi_volume_A3": 13.2}, "nearest_atom_to_that_site_now_A": 1.26, "host_atoms_well_off_their_sites": 1, "over_the_lowest_form_eV": {"r²SCAN": 0.87}}, {"form": "J", "emptiest_Si_site_before_it_was_emptied": {"height_A": -2.4, "neighbours_A": {"Co": [2.3, 2.32, 2.37, 2.63], "Si": [2.44, 2.59, 2.6, 2.67, 2.75, 2.8]}, "next_atom_beyond_those_A": 3.47, "Voronoi_volume_A3": 13.6}, "nearest_atom_to_that_site_now_A": 1.65, "host_atoms_well_off_their_sites": 1, "over_the_lowest_form_eV": {"r²SCAN": 1.09}}, {"form": "K", "emptiest_Si_site_before_it_was_emptied": {"height_A": -0.78, "neighbours_A": {"N": [1.84]}, "next_atom_beyond_those_A": 2.23, "Voronoi_volume_A3": 12.0}, "nearest_atom_to_that_site_now_A": 1.45, "host_atoms_well_off_their_sites": 3, "over_the_lowest_form_eV": {"r²SCAN": 1.23}}, {"form": "L", "emptiest_Si_site_before_it_was_emptied": {"height_A": -2.27, "neighbours_A": {"Co": [2.23, 2.3, 2.31, 2.42], "Si": [2.35, 2.48, 2.48, 2.56, 2.89]}, "next_atom_beyond_those_A": 3.42, "Voronoi_volume_A3": 12.7}, "nearest_atom_to_that_site_now_A": 1.68, "host_atoms_well_off_their_sites": 1, "over_the_lowest_form_eV": {"r²SCAN": 1.26}}], "main_hops": [{"hop": 1, "between_forms": ["K", "A"], "atoms_that_move_A": [["Si", 3.16], ["Co", 1.07]], "Si_at_the_top": {"height_A": -0.68, "neighbours_A": {"N": [1.75]}, "next_atom_beyond_those_A": 2.19, "Voronoi_volume_A3": 13.1}, "top_over_its_two_ends_eV": {"r²SCAN": [0.5, 1.72]}, "top_over_the_lowest_form_eV": {"r²SCAN": 1.72}}, {"hop": 2, "between_forms": ["I", "K"], "atoms_that_move_A": [["Si", 1.37], ["Co", 1.2]], "Si_at_the_top": {"height_A": -0.95, "neighbours_A": {"N": [1.81]}, "next_atom_beyond_those_A": 2.26, "Voronoi_volume_A3": 13.6, "Bader_charge_e": 0.71, "moment_muB": 0.01}, "top_over_its_two_ends_eV": {"r²SCAN": [0.86, 0.5]}, "top_over_the_lowest_form_eV": {"r²SCAN": 1.73}}, {"hop": 3, "between_forms": ["I", "J"], "atoms_that_move_A": [["Si", 2.43], ["Co", 1.17], ["Si", 0.92]], "Si_at_the_top": {"height_A": -2.2, "neighbours_A": {"Co": [2.35, 2.38, 2.6, 2.84], "Si": [2.48, 2.49, 2.74, 2.76, 2.83]}, "next_atom_beyond_those_A": 3.38, "Voronoi_volume_A3": 15.8, "Bader_charge_e": 0.18, "moment_muB": 0.01}, "top_over_its_two_ends_eV": {"r²SCAN": [0.98, 0.75]}, "top_over_the_lowest_form_eV": {"r²SCAN": 1.84}}, {"hop": 4, "between_forms": ["B", "L"], "atoms_that_move_A": [["Si", 2.22], ["Co", 0.96]], "Si_at_the_top": {"height_A": -0.96, "neighbours_A": {"N": [2.16, 2.68], "Co": [2.18, 2.31, 2.34], "Si": [2.47]}, "next_atom_beyond_those_A": 2.75, "Voronoi_volume_A3": 13.4, "Bader_charge_e": 0.75}, "top_over_its_two_ends_eV": {"r²SCAN": [1.83, 0.64]}, "top_over_the_lowest_form_eV": {"r²SCAN": 1.9}}], "lowest_route_along_[-101]": {"hops_in_a_repeat": 12, "repeat_A": {"[-101]": 5.64, "[1-21]": 9.76}, "highest_hop": 4, "migration_barrier_eV": {"r²SCAN": 1.9, "PBEsol": 1.73, "RPBE": 1.7}}, "lowest_route_along_[1-21]": {"hops_in_a_repeat": 12, "repeat_A": {"[-101]": 5.64, "[1-21]": 9.76}, "highest_hop": 4, "migration_barrier_eV": {"r²SCAN": 1.9, "PBEsol": 1.73, "RPBE": 1.7}}}], "result": {"in the perfect crystal": {"migration_barrier_eV": {"r²SCAN": 1.91, "PBEsol": 1.73, "RPBE": 1.64}}, "along [-101]": {"migration_barrier_eV": {"r²SCAN": 1.9, "PBEsol": 1.73, "RPBE": 1.7}}, "along [1-21]": {"migration_barrier_eV": {"r²SCAN": 1.9, "PBEsol": 1.73, "RPBE": 1.7}}, "segregation_energy_eV_negative_if_bound": {"r²SCAN": -1.97, "PBEsol": -1.76, "RPBE": -1.79}, "easiest_top_over_the_lowest_state_in_the_perfect_crystal_eV": {"r²SCAN": -0.07, "PBEsol": -0.03, "RPBE": -0.09}, "easiest_direction_less_the_perfect_crystal_eV": {"r²SCAN": -0.01, "PBEsol": 0.0, "RPBE": 0.06}, "agreement": "In RPBE the migration barrier is higher along the interface. In r²SCAN and PBEsol the difference is within 0.05 eV of zero. They span 0.07 eV, or 117% of the largest.", "with_the_segregation_energy_counted": {"about": "That difference plus the segregation energy is the change in the activation energy of the flux that this defect carries, while it's dilute and in equilibrium with the perfect crystal. A strongly bound one soon fills its sites, and then gains less. Another defect may carry more.", "easiest_direction_less_the_perfect_crystal_eV": {"r²SCAN": -1.99, "PBEsol": -1.76, "RPBE": -1.73}, "agreement": "The methods agree on the sign. In r²SCAN, PBEsol and RPBE that flux has a lower activation energy along the interface. They span 0.26 eV, or 13% of the largest."}, "log10_rates": {"about": "The common logarithm of (kT/h) exp(−E/kT), per second, with that migration barrier as E. The prefactor is assumed, and entropies and correlation are left out, so it may be off by a few powers of ten. It's for a defect that is already there.", "at_100_C": {"easiest direction": {"r²SCAN": -12.8, "PBEsol": -10.5, "RPBE": -10.1, "spread": 2.7}, "perfect crystal": {"r²SCAN": -12.9, "PBEsol": -10.5, "RPBE": -9.3, "spread": 3.6}}, "at_400_C": {"easiest direction": {"r²SCAN": -1.1, "PBEsol": 0.2, "RPBE": 0.4, "spread": 1.5}, "perfect crystal": {"r²SCAN": -1.2, "PBEsol": 0.2, "RPBE": 0.9, "spread": 2.1}}}}, "structures": {"of": "the Si vacancy, at the interface, relaxed in r²SCAN", "cell_A": [[11.2757, 0.0, 0.0], [-5.6379, 9.765, 0.0], [-1.1469, 0.1713, 22.6088]], "interface_at_z_A": 11.3, "symbols": "Co Co Co Co Co Co Co Co Co N N N N N N N N N N N N N Al Al Al Al Al Al Al Al Al Al Al Al Al Si Si Si Si Si Si Si Si Si Si Si Si Si Si Si Si Si Si Co Co Co Co Co Co Co Co Co Co Co Co Co Co Co Co Co Co Co Co Co Co Co Co Co Co Co N N N N N N N N N N N N N Al Al Al Al Al Al Al Al Al Al Al Al Al N N N N N N N N N N N N N Al Al Al Al Al Al Al Al Al Al Al Al Al N N N N N N N N N N N N N Al Al Al Al Al Al Al Al Al Al Al Al Al Si Si Si Si Si Si Si Si Si Si Si Si Si Si Si Si Si Si Si Si Si Si Si Si Si Si Si Si Si Si Si Si Si Si Si Si Si Si Si Si Si Si Si Si Si Si Si Si Si Si Si Si Si", "lowest_form_A": [[3.28, 9.76, 0.37], [6.97, 3.29, 0.58], [5.11, 6.55, 0.4], [1.34, 0.04, 0.41], [-0.55, 3.27, 0.43], [-2.42, 6.64, 0.38], [5.09, 0.06, 0.42], [3.14, 3.25, 0.44], [0.19, 6.72, 22.59], [-2.8, 5.92, 19.61], [-0.65, 3.71, 19.62], [0.18, 6.71, 19.48], [1.49, 1.47, 19.69], [2.35, 4.53, 19.62], [3.19, 7.51, 19.62], [-2.01, 8.93, 19.64], [4.49, 2.23, 19.63], [5.42, 5.24, 19.62], [-5.02, 8.21, 19.68], [0.99, 9.7, 19.61], [7.56, 2.94, 19.61], [9.72, 0.72, 19.68], [-3.3, 7.63, 20.3], [-1.04, 5.48, 20.21], [-0.27, 8.39, 20.2], [1.12, 3.25, 20.29], [1.86, 6.28, 20.2], [2.72, 9.28, 20.29], [3.26, 0.92, 20.27], [4.09, 4.0, 20.19], [4.89, 6.96, 20.27], [0.18, 0.21, 20.4], [6.23, 1.71, 20.18], [7.14, 4.7, 20.18], [-1.97, 2.52, 20.27], [-1.66, 1.29, 22.55], [-3.59, 4.56, 22.59], [-5.46, 7.83, 22.55], [2.06, 1.28, 22.57], [0.18, 4.5, 22.49], [-1.71, 7.85, 22.47], [5.85, 1.31, 22.58], [3.94, 4.51, 22.59], [2.11, 7.81, 22.47], [8.86, 2.17, 1.31], [6.99, 5.48, 1.27], [5.12, 8.71, 1.32], [1.3, 2.18, 1.35], [-0.53, 5.49, 1.17], [-2.42, 8.76, 1.32], [5.07, 2.21, 1.34], [3.2, 5.46, 1.18], [1.36, 8.71, 1.2], [5.08, 8.74, 3.58], [8.84, 2.17, 3.61], [6.96, 5.49, 3.53], [-2.42, 8.73, 3.6], [1.32, 2.17, 3.61], [-0.54, 5.48, 3.43], [1.32, 8.73, 3.5], [5.08, 2.19, 3.64], [3.2, 5.49, 3.44], [-4.34, 7.72, 6.63], [-0.59, 1.16, 6.85], [-2.47, 4.43, 6.53], [-0.48, 7.57, 6.71], [3.18, 1.09, 6.85], [1.34, 4.41, 6.5], [3.16, 7.65, 6.63], [6.96, 1.09, 6.96], [5.06, 4.42, 6.66], [-2.58, 6.23, 9.38], [-4.82, 9.45, 10.26], [-0.56, 3.1, 9.29], [1.7, 6.03, 10.04], [5.03, 1.09, 9.21], [3.09, 2.62, 9.28], [5.05, 5.82, 9.23], [3.43, 9.34, 10.08], [7.04, 2.76, 9.33], [-3.17, 7.73, 12.32], [-1.03, 5.37, 12.08], [-0.22, 8.54, 12.1], [1.09, 3.03, 12.15], [1.91, 6.2, 12.12], [2.84, 9.23, 12.16], [3.25, 0.94, 12.28], [3.99, 4.07, 12.1], [4.97, 7.08, 12.22], [0.28, 0.17, 12.3], [6.23, 1.74, 12.37], [7.08, 4.77, 12.07], [9.23, 2.39, 12.13], [-2.8, 5.92, 12.67], [-0.67, 3.58, 12.68], [0.22, 6.74, 12.64], [1.52, 1.36, 12.91], [2.26, 4.47, 12.75], [3.16, 7.49, 12.71], [-1.89, 9.01, 12.9], [4.53, 2.26, 12.7], [5.35, 5.28, 12.7], [-4.95, 8.25, 12.86], [1.13, 9.8, 12.7], [7.5, 2.96, 12.72], [9.78, 0.62, 12.74], [-2.83, 5.94, 14.59], [-0.66, 3.67, 14.59], [0.17, 6.73, 14.57], [1.5, 1.44, 14.76], [2.32, 4.46, 14.64], [3.22, 7.46, 14.63], [-1.95, 8.98, 14.74], [4.48, 2.25, 14.65], [5.39, 5.22, 14.61], [-4.99, 8.2, 14.73], [1.08, 9.7, 14.64], [7.59, 3.0, 14.64], [9.76, 0.7, 14.66], [-3.25, 7.69, 15.26], [-1.1, 5.44, 15.17], [-0.21, 8.47, 15.24], [1.05, 3.2, 15.27], [1.91, 6.22, 15.19], [2.8, 9.22, 15.22], [3.24, 0.98, 15.31], [4.07, 3.98, 15.23], [4.95, 6.97, 15.24], [0.19, 0.19, 15.3], [6.25, 1.72, 15.13], [7.13, 4.72, 15.22], [-1.98, 2.45, 15.23], [-3.28, 7.69, 17.16], [-1.11, 5.44, 17.07], [-0.25, 8.47, 17.12], [1.06, 3.21, 17.16], [1.92, 6.23, 17.08], [2.79, 9.24, 17.14], [3.22, 0.95, 17.19], [4.08, 3.99, 17.14], [4.95, 6.98, 17.15], [0.19, 0.2, 17.19], [6.25, 1.71, 17.1], [7.13, 4.72, 17.13], [-1.97, 2.46, 17.14], [-2.82, 5.95, 17.71], [-0.67, 3.71, 17.72], [0.18, 6.71, 17.63], [1.48, 1.46, 17.78], [2.35, 4.49, 17.72], [3.21, 7.49, 17.71], [-1.98, 8.95, 17.73], [4.52, 2.22, 17.72], [5.4, 5.23, 17.72], [-5.02, 8.21, 17.77], [1.04, 9.72, 17.7], [7.56, 2.95, 17.69], [9.73, 0.71, 17.76], [1.34, 0.03, 2.79], [-0.56, 3.27, 2.79], [-2.43, 6.58, 2.75], [5.08, 0.05, 2.78], [3.2, 3.27, 2.8], [1.33, 6.57, 2.74], [8.85, 0.04, 2.76], [6.96, 3.28, 2.85], [5.1, 6.57, 2.76], [-0.56, 1.12, 4.43], [-2.42, 4.39, 4.24], [-4.32, 7.66, 4.32], [3.19, 1.11, 4.46], [1.33, 4.38, 4.24], [-0.54, 7.64, 4.35], [6.96, 1.1, 4.42], [5.07, 4.39, 4.32], [3.2, 7.65, 4.33], [-2.41, 8.73, 5.89], [1.32, 2.14, 5.89], [-0.55, 5.48, 5.73], [1.32, 8.73, 5.84], [5.08, 2.17, 5.9], [3.19, 5.5, 5.73], [5.05, 8.79, 5.88], [8.82, 2.16, 5.89], [6.93, 5.52, 5.78], [-4.33, 9.76, 7.68], [-0.55, 3.4, 7.12], [-2.45, 6.59, 7.2], [-0.6, 9.68, 7.38], [3.16, 3.3, 7.17], [1.39, 6.44, 7.48], [3.22, 9.67, 7.61], [6.98, 3.33, 7.18], [5.05, 6.6, 7.15], [-0.47, 7.14, 8.97], [3.08, 0.72, 10.48], [1.41, 4.18, 8.79], [3.21, 7.35, 8.89], [7.2, 0.57, 9.33], [5.08, 3.56, 8.82], [-4.49, 7.34, 8.86], [-0.62, 0.86, 9.1], [-2.5, 4.07, 8.81], [-3.0, 8.06, 10.57], [1.16, 2.37, 10.43], [-0.74, 5.16, 10.28], [-0.52, 8.95, 10.35], [3.55, 4.51, 10.37], [5.0, 7.63, 10.52], [8.97, 2.08, 10.37], [6.95, 4.88, 10.24]], "top_of_the_easiest_route_A": [[3.28, 9.76, 0.37], [6.97, 3.29, 0.58], [5.11, 6.55, 0.4], [1.34, 0.04, 0.41], [-0.55, 3.27, 0.43], [-2.42, 6.64, 0.38], [5.09, 0.06, 0.42], [3.14, 3.25, 0.44], [0.19, 6.72, 22.59], [-2.8, 5.92, 19.61], [-0.65, 3.71, 19.62], [0.18, 6.71, 19.48], [1.49, 1.47, 19.69], [2.35, 4.53, 19.62], [3.19, 7.51, 19.62], [-2.01, 8.93, 19.64], [4.49, 2.23, 19.63], [5.42, 5.24, 19.62], [-5.02, 8.21, 19.68], [0.99, 9.7, 19.61], [7.56, 2.94, 19.61], [9.72, 0.72, 19.68], [-3.3, 7.63, 20.3], [-1.04, 5.48, 20.21], [-0.27, 8.39, 20.2], [1.12, 3.25, 20.29], [1.86, 6.28, 20.2], [2.72, 9.28, 20.29], [3.26, 0.92, 20.27], [4.09, 4.0, 20.19], [4.89, 6.96, 20.27], [0.18, 0.21, 20.4], [6.23, 1.71, 20.18], [7.14, 4.7, 20.18], [-1.97, 2.52, 20.27], [-1.66, 1.29, 22.55], [-3.59, 4.56, 22.59], [-5.46, 7.83, 22.55], [2.06, 1.28, 22.57], [0.18, 4.5, 22.49], [-1.71, 7.85, 22.47], [5.85, 1.31, 22.58], [3.94, 4.51, 22.59], [2.11, 7.81, 22.47], [8.86, 2.17, 1.31], [6.99, 5.48, 1.27], [5.12, 8.71, 1.32], [1.3, 2.18, 1.35], [-0.53, 5.49, 1.17], [-2.42, 8.76, 1.32], [5.07, 2.21, 1.34], [3.2, 5.46, 1.18], [1.36, 8.71, 1.2], [5.07, 8.76, 3.6], [8.85, 2.19, 3.59], [6.96, 5.5, 3.52], [-2.42, 8.75, 3.59], [1.31, 2.19, 3.61], [-0.53, 5.5, 3.44], [1.32, 8.74, 3.47], [5.06, 2.21, 3.61], [3.19, 5.5, 3.45], [-4.35, 7.79, 6.62], [-0.6, 1.18, 6.91], [-2.45, 4.51, 6.5], [-0.48, 7.64, 6.69], [3.16, 1.12, 6.83], [1.34, 4.44, 6.55], [3.12, 7.68, 6.65], [6.93, 1.12, 6.76], [5.06, 4.48, 6.64], [-2.58, 6.19, 9.32], [-4.82, 9.45, 10.29], [-0.52, 3.04, 9.28], [1.63, 6.1, 10.11], [-0.81, 9.3, 9.96], [3.13, 2.57, 9.24], [5.09, 5.84, 9.22], [3.27, 9.24, 10.17], [7.13, 2.72, 9.21], [-3.11, 7.72, 12.23], [-1.02, 5.33, 12.07], [-0.08, 8.45, 12.14], [1.1, 3.01, 12.16], [1.94, 6.17, 12.22], [2.81, 9.2, 12.23], [3.23, 0.91, 12.34], [4.0, 4.04, 12.1], [4.99, 7.07, 12.22], [0.27, 0.14, 12.31], [6.16, 1.67, 12.16], [7.08, 4.72, 12.04], [9.22, 2.35, 12.13], [-2.78, 5.9, 12.62], [-0.67, 3.56, 12.66], [0.24, 6.66, 12.7], [1.5, 1.34, 12.93], [2.28, 4.43, 12.76], [3.2, 7.46, 12.76], [-1.8, 8.96, 12.82], [4.46, 2.26, 12.75], [5.36, 5.26, 12.67], [-4.9, 8.22, 12.82], [1.12, 9.73, 12.81], [7.49, 2.94, 12.67], [9.79, 0.61, 12.74], [-2.83, 5.92, 14.56], [-0.67, 3.65, 14.58], [0.18, 6.69, 14.62], [1.51, 1.42, 14.78], [2.33, 4.42, 14.65], [3.24, 7.45, 14.67], [-1.93, 8.95, 14.69], [4.52, 2.23, 14.65], [5.39, 5.21, 14.59], [-4.96, 8.18, 14.71], [1.07, 9.72, 14.68], [7.55, 2.95, 14.58], [9.76, 0.68, 14.66], [-3.23, 7.67, 15.24], [-1.11, 5.41, 15.17], [-0.21, 8.44, 15.25], [1.05, 3.18, 15.27], [1.93, 6.19, 15.2], [2.82, 9.21, 15.25], [3.25, 0.94, 15.29], [4.08, 3.97, 15.24], [4.97, 6.95, 15.24], [0.2, 0.16, 15.3], [6.26, 1.72, 15.24], [7.13, 4.7, 15.19], [-1.98, 2.43, 15.21], [-3.27, 7.68, 17.14], [-1.11, 5.42, 17.07], [-0.24, 8.46, 17.12], [1.06, 3.2, 17.16], [1.93, 6.21, 17.1], [2.79, 9.23, 17.15], [3.23, 0.94, 17.18], [4.09, 3.97, 17.14], [4.96, 6.96, 17.14], [0.19, 0.19, 17.19], [6.25, 1.71, 17.14], [7.13, 4.7, 17.1], [-1.98, 2.45, 17.12], [-2.82, 5.94, 17.71], [-0.67, 3.7, 17.73], [0.19, 6.69, 17.63], [1.49, 1.44, 17.78], [2.35, 4.48, 17.72], [3.22, 7.48, 17.72], [-1.98, 8.94, 17.74], [4.51, 2.21, 17.73], [5.4, 5.22, 17.72], [-5.01, 8.2, 17.77], [1.04, 9.7, 17.72], [7.57, 2.95, 17.71], [9.73, 0.7, 17.77], [1.33, 0.05, 2.8], [-0.56, 3.29, 2.78], [-2.44, 6.59, 2.75], [5.08, 0.07, 2.78], [3.19, 3.29, 2.8], [1.33, 6.58, 2.72], [8.85, 0.05, 2.76], [6.96, 3.3, 2.85], [5.09, 6.58, 2.76], [-0.57, 1.14, 4.44], [-2.42, 4.41, 4.23], [-4.32, 7.68, 4.32], [3.19, 1.13, 4.45], [1.32, 4.4, 4.27], [-0.54, 7.67, 4.34], [6.95, 1.12, 4.4], [5.07, 4.41, 4.31], [3.18, 7.67, 4.34], [-2.37, 8.79, 5.91], [1.3, 2.17, 5.9], [-0.53, 5.53, 5.73], [1.3, 8.77, 5.82], [5.06, 2.18, 5.88], [3.18, 5.53, 5.74], [4.99, 8.85, 5.92], [8.82, 2.19, 5.87], [6.93, 5.57, 5.78], [-4.32, 9.82, 7.72], [-0.57, 3.43, 7.12], [-2.47, 6.65, 7.15], [-0.61, 9.78, 7.67], [3.19, 3.33, 7.16], [1.33, 6.49, 7.49], [3.07, 9.75, 7.69], [6.97, 3.34, 7.1], [5.04, 6.65, 7.15], [-0.63, 7.3, 8.94], [3.01, 0.74, 10.53], [1.43, 4.2, 8.83], [3.22, 7.32, 8.89], [6.75, -1.42, 10.34], [5.14, 3.6, 8.81], [-4.48, 7.4, 8.87], [-0.71, 0.78, 9.14], [-2.42, 4.05, 8.76], [-2.87, 8.08, 10.47], [1.18, 2.33, 10.44], [-0.7, 5.18, 10.25], [5.98, 1.38, 10.36], [3.54, 4.51, 10.34], [4.99, 7.65, 10.52], [8.94, 2.05, 10.34], [6.98, 4.83, 10.18]]}, "run_times": ["search for forms and paths on the learned potential PET-MAD (211 atoms): 26,622 s on 16 vCPUs (AMD EPYC).", "r²SCAN relaxations of forms, paths and saddles in the DFT code, 52 runs (95 to 211 atoms): 194 to 5,267 s each on 8 vCPUs (AMD EPYC, Intel Xeon).", "search for forms and paths on the learned potential PET-MAD, 13 runs (95 to 211 atoms): 2 to 1,412 s each on 8 vCPUs (AMD EPYC, Intel Xeon).", "r²SCAN single point, with a search for lower electronic states, in the DFT code, 18 runs (211 to 324 atoms): 65 to 126 s each on one H100.", "PBEsol stresses of the perfect crystal, for its lattice, in the DFT code (3 atoms): 6 s on 16 vCPUs (AMD EPYC).", "PBEsol single point, with a search for lower electronic states, in the DFT code, 3 runs (211 atoms): 25 to 35 s each on one H100.", "RPBE stresses of the perfect crystal, for its lattice, in the DFT code (3 atoms): 6 s on 16 vCPUs (AMD EPYC).", "RPBE single point, with a search for lower electronic states, in the DFT code, 3 runs (211 atoms): 25 to 34 s each on one H100.", "r²SCAN single point, with a search for lower electronic states, in the DFT code, 5 runs (95 to 212 atoms): 28 to 70 s each on one H200.", "PBEsol single point, with a search for lower electronic states, in the DFT code (212 atoms): 24 s on one H200.", "RPBE single point, with a search for lower electronic states, in the DFT code (212 atoms): 23 s on one H200.", "r²SCAN single point, with a search for lower electronic states, in the DFT code, 7 runs (95 to 96 atoms): 327 to 537 s each on 8 vCPUs (AMD EPYC).", "r²SCAN single point, with a search for lower electronic states, in the DFT code, in which at least one calculation stopped for want of memory, 4 runs (95 atoms): 444 to 504 s each on 8 vCPUs (AMD EPYC).", "PBEsol single point, with a search for lower electronic states, in the DFT code, 3 runs (95 to 96 atoms): 219 to 285 s each on 8 vCPUs (AMD EPYC).", "RPBE single point, with a search for lower electronic states, in the DFT code, 3 runs (95 to 96 atoms): 174 to 321 s each on 8 vCPUs (AMD EPYC).", "r²SCAN relaxation (95 atoms): 125 s on 8 vCPUs (Intel Xeon).", "r²SCAN relaxation (323 atoms): 18 s on one H100."]}